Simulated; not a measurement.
{"material": "I-42d AgInTe₂(001) on P-3m1 HfSe₂(0001)", "family": "junctions of semiconductors and insulators", "design": {"substrate": "HfSe2", "film": "AgInTe2", "fit": 1}, "method": "One abrupt interface between two stoichiometric slabs in vacuum, at 0 K, with the film strained to the substrate. Indices are on the axes of each space group's standard setting. Each crystal was relaxed beforehand in r²SCAN+rVV10 in VASP. The learned potential PET-MAD ranked its faces and endings, and with D3 chose the arrangement, and but for magnetic metals and some other magnets set the film's thinning and inner displacements and each slab's far face, which DFT holds as they are. r²SCAN+rVV10 in our DFT code (PAW, 480 eV, dipole correction) relaxed up to 6 Å on each side of the interface, and the same atoms of each slab alone, for up to three pairs of endings. The values are those of the pair with the highest work of separation less the cost of its two cuts, which is the potential's less what the bare slabs gain in DFT. Band edges are those of the unstrained bulk crystals in HSE06, plus any spin–orbit shift from r²SCAN in VASP, lined up by the atoms' potentials in each slab's middle, and followed to the interface along any field there.", "check_against_measurements": {"summary": "The valence offsets were compared with published measurements on 103 pairs, whatever face was measured, and the conduction offsets on 40, many of them derived from measured gaps. They were 0.91 and 0.93 eV off (root mean square). Half of the valence offsets were within 0.38 eV, but 19 missed by over 1 eV, and the worst by 3.9 eV. Sorted afterwards, those with a face that is said to be made neutral by a partly filled plane, or with a warning of a field, did no better than predicting no change, and those with a gap of over 6 eV were about 1.2 eV off. The work and the dipole are unchecked. About a fifth of the library was added after this comparison: most of its magnets, ordered alloys and semimetals, every crystal of over 24 atoms, and those with Pr, Nd or a noble gas.", "properties": {"valence offset": {"bar": "missed, with a mean error in a change of 0.92 eV, against a bar of 0.35 and 1.76 for predicting no change", "least_change_taken_as_resolved": "0.95 eV"}, "conduction offset": {"bar": "missed, with a mean error in a change of 0.70 eV, against a bar of 0.35 and 1.42 for predicting no change", "least_change_taken_as_resolved": "0.95 eV"}}}, "known_limit": "Our DFT code often warns that a k-mesh, which is shifted off Γ, lacks the crystal's symmetry. For 107 bulk crystals with that warning, the HSE06 gaps were within 0.1 eV of VASP's. Its effect on the slabs is untested.", "warnings": ["Nothing tests how far the two crystals would react in time, or whether this interface could be grown. Other faces, endings or oxygen contents can give very different values."], "caution": "Some of these results are doubtful; see the notes after them.", "substrate": {"formula": "HfSe2", "space_group": "P-3m1", "lattice_lengths_A": [3.755, 3.755, 6.19], "face": "(0001)", "cells_in_the_ending": 1, "outer_planes_before_relaxing": "Se, Hf at 1.6 Å", "on_the_relaxed_bare_face": "each element's outermost atom lies at a depth of 0.0 Å for Se and 1.6 Å for Hf", "hse06_gap_eV": 1.0, "r2scan_rvv10_gap_without_spin_orbit_coupling_eV": 0.78, "spin_orbit_coupling_included": true, "bare_ionisation_energy_eV": 5.87, "bare_electron_affinity_eV": 4.87}, "film": {"formula": "AgInTe2", "space_group": "I-42d", "lattice_lengths_A": [6.496, 6.496, 12.691], "face": "(001)", "cells_in_the_ending": 1, "outer_planes_before_relaxing": "Te, AgIn at 1.6 Å (the cut goes through a plane of Te₂, and leaves it partly filled, with Te)", "on_the_relaxed_bare_face": "each element's outermost atom lies at a depth of 0.0 Å for Te, 1.9 Å for Ag and 2.2 Å for In", "note": "The lattice lengths are the unstrained crystal's, and the bare levels the strained film's.", "hse06_gap_eV": 0.8, "r2scan_rvv10_gap_without_spin_orbit_coupling_eV": 0.55, "spin_orbit_coupling_included": true, "bare_ionisation_energy_eV": 5.76, "bare_electron_affinity_eV": 4.97}, "fit": "3 cells of AgInTe₂(001) on 10 of HfSe₂(0001), with [010] along [1-100], in 122.1 Å² and 204 atoms; the film is strained by +0.1% and −3.7% in the plane and +2.8% along its normal", "values": {"valence_offset_eV": 0.06, "conduction_offset_eV": -0.14, "work_of_separation_J_per_m2": 0.14, "shortest_distance_across_A": 3.59, "interface_dipole_eV": -0.04, "alignment": "between types I and II, as the two valence edges are nearly level"}, "standard_errors": {}, "definitions": {"valence_offset_eV": "The film's valence edge less the substrate's.", "conduction_offset_eV": "The film's conduction edge less the substrate's.", "work_of_separation_J_per_m2": "The energy to part the interface into two relaxed slabs, with the film still strained.", "shortest_distance_across_A": "The shortest distance between an atom of the substrate and one of the film.", "interface_dipole_eV": "How far joining raises the film's levels against the substrate's, from where a common vacuum level puts them."}, "search": ["the learned potential PET-MAD, with D3's dispersion, relaxed 32 placings, and has a work of separation of 0.13 J/m² for this one", "HfSe₂ ends, before relaxing and in one cell of its face, in Se, Hf at 1.6 Å", "AgInTe₂ ends, before relaxing and in one cell of its face, in Te, AgIn at 1.6 Å (the cut goes through a plane of Te₂, and leaves it partly filled, with Te)"], "other_endings": [], "bonding": "shortest distance across 3.59 Å (Te–Se, the film's atom first); contacts within 1.17 times their covalent radii and 0.7 Å of both atoms' shortest: none", "structure": {"cell_A": [[0.0, 6.503, 0.0], [-18.774, 0.0, 0.0], [0.0, 0.0, 64.0]], "symbols": "Se Hf Se Se Hf Se Se Hf Se Se Hf Se Se Hf Se Se Hf Se Se Hf Se Se Hf Se Se Hf Se Se Hf Se Se Hf Se Se Hf Se Se Hf Se Se Hf Se Se Hf Se Se Hf Se Se Hf Se Se Hf Se Se Hf Se Se Hf Se Se Hf Se Se Hf Se Se Hf Se Se Hf Se Se Hf Se Se Hf Se Se Hf Se Se Hf Se Se Hf Se Se Hf Se Se Hf Se Se Hf Se Se Hf Se Se Hf Se Se Hf Se Se Hf Se Se Hf Se Se Hf Se Se Hf Se Se Hf Se Te Ag In Te Te Ag In Te Te Ag In Te Te Ag In Te Te Ag In Te Te Ag In Te Te Ag In Te Te Ag In Te Te Ag In Te Te Ag In Te Te Ag In Te Te Ag In Te Te Ag In Te Te Ag In Te Te Ag In Te Te Ag In Te Te Ag In Te Te Ag In Te Te Ag In Te Te Ag In Te Te Ag In Te", "substrate_atoms": 120, "positions_from_the_learned_potential_A": [[-13.14, 1.08, 7.77], [-15.02, 6.5, 9.32], [-15.02, 2.17, 10.87], [-13.14, 1.08, 13.98], [-15.02, -0.0, 15.53], [-15.02, 2.17, 17.09], [-13.14, 1.08, 20.17], [-15.02, -0.0, 21.72], [-15.02, 2.17, 23.28], [-13.13, 1.08, 26.38], [-15.02, 6.5, 27.93], [-15.01, 2.17, 29.48], [-15.02, 4.33, 7.77], [-16.9, 3.25, 9.32], [-16.9, 5.42, 10.87], [-15.02, 4.34, 13.98], [-16.9, 3.25, 15.53], [-16.9, 5.42, 17.09], [-15.02, 4.34, 20.17], [-16.9, 3.25, 21.72], [-16.9, 5.42, 23.28], [-15.01, 4.33, 26.38], [-16.89, 3.25, 27.93], [-16.89, 5.42, 29.48], [-9.39, 1.08, 7.77], [-11.27, 6.5, 9.32], [-11.27, 2.17, 10.87], [-9.39, 1.08, 13.98], [-11.26, -0.0, 15.53], [-11.26, 2.17, 17.09], [-9.39, 1.08, 20.17], [-11.26, -0.0, 21.72], [-11.26, 2.17, 23.28], [-9.38, 1.08, 26.38], [-11.26, 0.0, 27.94], [-11.25, 2.18, 29.49], [-11.27, 4.33, 7.77], [-13.15, 3.25, 9.32], [-13.14, 5.42, 10.87], [-11.26, 4.34, 13.98], [-13.14, 3.25, 15.53], [-13.14, 5.42, 17.09], [-11.26, 4.34, 20.17], [-13.14, 3.25, 21.72], [-13.14, 5.42, 23.28], [-11.26, 4.34, 26.38], [-13.13, 3.24, 27.93], [-13.14, 5.42, 29.49], [-5.63, 1.08, 7.77], [-7.51, 6.5, 9.32], [-7.51, 2.17, 10.87], [-5.63, 1.08, 13.98], [-7.51, -0.0, 15.53], [-7.51, 2.17, 17.09], [-5.63, 1.08, 20.17], [-7.51, -0.0, 21.72], [-7.51, 2.17, 23.28], [-5.62, 1.08, 26.39], [-7.5, 6.5, 27.94], [-7.51, 2.17, 29.49], [-7.51, 4.33, 7.77], [-9.39, 3.25, 9.32], [-9.39, 5.42, 10.87], [-7.51, 4.34, 13.98], [-9.39, 3.25, 15.53], [-9.39, 5.42, 17.09], [-7.51, 4.34, 20.17], [-9.39, 3.25, 21.72], [-9.39, 5.42, 23.28], [-7.5, 4.34, 26.38], [-9.38, 3.24, 27.92], [-9.38, 5.42, 29.47], [-1.88, 1.08, 7.77], [-3.76, 6.5, 9.32], [-3.76, 2.17, 10.87], [-1.88, 1.08, 13.98], [-3.75, -0.0, 15.53], [-3.75, 2.17, 17.09], [-1.88, 1.08, 20.17], [-3.75, -0.0, 21.72], [-3.75, 2.17, 23.28], [-1.87, 1.08, 26.38], [-3.75, 6.5, 27.94], [-3.74, 2.17, 29.49], [-3.76, 4.33, 7.77], [-5.64, 3.25, 9.32], [-5.63, 5.42, 10.87], [-3.75, 4.34, 13.98], [-5.63, 3.25, 15.53], [-5.63, 5.42, 17.09], [-3.75, 4.34, 20.17], [-5.63, 3.25, 21.72], [-5.63, 5.42, 23.28], [-3.75, 4.34, 26.39], [-5.63, 3.25, 27.94], [-5.62, 5.42, 29.5], [-16.9, 1.08, 7.77], [-0.0, 6.5, 9.32], [-0.0, 2.17, 10.87], [-16.9, 1.08, 13.98], [0.0, 0.0, 15.53], [-0.0, 2.17, 17.09], [-16.9, 1.08, 20.17], [0.0, 0.0, 21.72], [-0.0, 2.17, 23.28], [-16.89, 1.08, 26.38], [-18.76, 6.5, 27.94], [-18.77, 2.18, 29.49], [-0.0, 4.33, 7.77], [-1.88, 3.25, 9.32], [-1.88, 5.42, 10.87], [-0.0, 4.34, 13.98], [-1.88, 3.25, 15.53], [-1.88, 5.42, 17.09], [-0.0, 4.34, 20.17], [-1.88, 3.25, 21.72], [-1.88, 5.42, 23.28], [-18.77, 4.34, 26.38], [-1.87, 3.24, 27.92], [-1.86, 5.42, 29.48], [-2.2, 1.61, 56.23], [-3.97, 2.16, 54.33], [-7.85, 0.26, 54.03], [-2.9, 4.6, 52.84], [-5.86, 1.52, 52.51], [-1.36, 3.19, 51.03], [-4.31, 6.22, 51.02], [-2.73, 1.37, 49.4], [-5.93, 4.66, 49.4], [-7.45, 6.27, 47.74], [-4.33, 3.02, 47.8], [-5.87, 1.38, 46.14], [-2.78, 4.66, 46.14], [-4.33, 6.26, 44.5], [-7.46, 3.01, 44.52], [-5.86, 4.62, 42.88], [-2.8, 1.41, 42.88], [-4.32, 3.02, 41.22], [-7.46, 6.27, 41.28], [-2.74, 4.63, 39.62], [-5.91, 1.4, 39.62], [-7.32, 3.1, 37.96], [-4.36, 6.26, 38.01], [-2.65, 1.34, 36.42], [-5.95, 4.77, 36.24], [-8.26, 5.88, 34.68], [-3.86, 3.43, 34.99], [-2.57, 4.09, 32.78], [-14.71, 1.61, 56.23], [-16.49, 2.16, 54.33], [-1.6, 0.26, 54.03], [-15.42, 4.6, 52.84], [-18.38, 1.52, 52.51], [-13.88, 3.19, 51.03], [-16.83, 6.22, 51.02], [-15.24, 1.37, 49.4], [-18.45, 4.66, 49.4], [-1.2, 6.27, 47.74], [-16.85, 3.02, 47.8], [-18.39, 1.38, 46.14], [-15.3, 4.66, 46.14], [-16.85, 6.26, 44.5], [-1.2, 3.01, 44.52], [-18.37, 4.62, 42.88], [-15.32, 1.41, 42.88], [-16.84, 3.02, 41.22], [-1.2, 6.27, 41.28], [-15.26, 4.63, 39.62], [-18.43, 1.4, 39.62], [-1.05, 3.11, 37.95], [-16.89, 6.26, 38.01], [-15.19, 1.36, 36.44], [-18.47, 4.77, 36.21], [-2.02, 5.89, 34.65], [-16.35, 3.46, 34.98], [-14.96, 4.09, 32.82], [-8.46, 1.61, 56.23], [-10.23, 2.16, 54.33], [-14.11, 0.26, 54.03], [-9.16, 4.6, 52.84], [-12.12, 1.52, 52.51], [-7.62, 3.19, 51.03], [-10.57, 6.22, 51.02], [-8.99, 1.37, 49.4], [-12.19, 4.66, 49.4], [-13.71, 6.27, 47.74], [-10.59, 3.02, 47.8], [-12.13, 1.38, 46.14], [-9.04, 4.66, 46.14], [-10.59, 6.26, 44.5], [-13.72, 3.01, 44.52], [-12.12, 4.62, 42.88], [-9.06, 1.41, 42.88], [-10.58, 3.02, 41.22], [-13.72, 6.27, 41.28], [-9.0, 4.63, 39.62], [-12.17, 1.4, 39.62], [-13.57, 3.11, 37.96], [-10.63, 6.25, 38.02], [-8.91, 1.33, 36.44], [-12.2, 4.77, 36.23], [-14.51, 5.92, 34.68], [-10.1, 3.43, 35.01], [-8.73, 4.04, 32.83]], "relaxed_positions_A": [[-13.14, 1.08, 7.77], [-15.02, 6.5, 9.32], [-15.02, 2.17, 10.87], [-13.14, 1.08, 13.98], [-15.02, 0.0, 15.53], [-15.02, 2.17, 17.09], [-13.14, 1.08, 20.17], [-15.02, 0.0, 21.72], [-15.02, 2.17, 23.28], [-13.14, 1.08, 26.39], [-15.02, 6.5, 27.94], [-15.02, 2.16, 29.5], [-15.02, 4.33, 7.77], [-16.9, 3.25, 9.32], [-16.9, 5.42, 10.87], [-15.02, 4.34, 13.98], [-16.9, 3.25, 15.53], [-16.9, 5.42, 17.09], [-15.02, 4.34, 20.17], [-16.9, 3.25, 21.72], [-16.9, 5.42, 23.28], [-15.01, 4.34, 26.39], [-16.89, 3.25, 27.94], [-16.9, 5.42, 29.5], [-9.39, 1.08, 7.77], [-11.27, 6.5, 9.32], [-11.27, 2.17, 10.87], [-9.39, 1.08, 13.98], [-11.26, 0.0, 15.53], [-11.26, 2.17, 17.09], [-9.39, 1.08, 20.17], [-11.26, 0.0, 21.72], [-11.26, 2.17, 23.28], [-9.38, 1.09, 26.38], [-11.26, 0.0, 27.95], [-11.26, 2.17, 29.51], [-11.27, 4.33, 7.77], [-13.15, 3.25, 9.32], [-13.14, 5.42, 10.87], [-11.26, 4.34, 13.98], [-13.14, 3.25, 15.53], [-13.14, 5.42, 17.09], [-11.26, 4.34, 20.17], [-13.14, 3.25, 21.72], [-13.14, 5.42, 23.28], [-11.27, 4.34, 26.39], [-13.14, 3.25, 27.95], [-13.14, 5.42, 29.51], [-5.63, 1.08, 7.77], [-7.51, 6.5, 9.32], [-7.51, 2.17, 10.87], [-5.63, 1.08, 13.98], [-7.51, 0.0, 15.53], [-7.51, 2.17, 17.09], [-5.63, 1.08, 20.17], [-7.51, 0.0, 21.72], [-7.51, 2.17, 23.28], [-5.63, 1.09, 26.39], [-7.51, 6.5, 27.94], [-7.51, 2.17, 29.51], [-7.51, 4.33, 7.77], [-9.39, 3.25, 9.32], [-9.39, 5.42, 10.87], [-7.51, 4.34, 13.98], [-9.39, 3.25, 15.53], [-9.39, 5.42, 17.09], [-7.51, 4.34, 20.17], [-9.39, 3.25, 21.72], [-9.39, 5.42, 23.28], [-7.5, 4.34, 26.39], [-9.38, 3.26, 27.93], [-9.38, 5.42, 29.49], [-1.88, 1.08, 7.77], [-3.76, 6.5, 9.32], [-3.76, 2.17, 10.87], [-1.88, 1.08, 13.98], [-3.75, 0.0, 15.53], [-3.75, 2.17, 17.09], [-1.88, 1.08, 20.17], [-3.75, 0.0, 21.72], [-3.75, 2.17, 23.28], [-1.87, 1.08, 26.38], [-3.75, 6.51, 27.95], [-3.75, 2.17, 29.51], [-3.76, 4.33, 7.77], [-5.64, 3.25, 9.32], [-5.63, 5.42, 10.87], [-3.75, 4.34, 13.98], [-5.63, 3.25, 15.53], [-5.63, 5.42, 17.09], [-3.75, 4.34, 20.17], [-5.63, 3.25, 21.72], [-5.63, 5.42, 23.28], [-3.75, 4.34, 26.39], [-5.63, 3.25, 27.95], [-5.63, 5.42, 29.51], [-16.9, 1.08, 7.77], [-0.0, 6.5, 9.32], [-0.0, 2.17, 10.87], [-16.9, 1.08, 13.98], [0.0, 0.0, 15.53], [0.0, 2.17, 17.09], [-16.9, 1.08, 20.17], [0.0, 0.0, 21.72], [0.0, 2.17, 23.28], [-16.89, 1.09, 26.38], [-18.76, 6.51, 27.94], [-18.77, 2.17, 29.51], [-0.0, 4.33, 7.77], [-1.88, 3.25, 9.32], [-1.88, 5.42, 10.87], [0.0, 4.34, 13.98], [-1.88, 3.25, 15.53], [-1.88, 5.42, 17.09], [0.0, 4.34, 20.17], [-1.88, 3.25, 21.72], [-1.88, 5.42, 23.28], [-18.77, 4.34, 26.38], [-1.87, 3.25, 27.94], [-1.87, 5.42, 29.49], [-2.19, 1.61, 56.22], [-3.96, 2.16, 54.31], [-7.84, 0.26, 54.01], [-2.89, 4.61, 52.82], [-5.85, 1.52, 52.5], [-1.35, 3.2, 51.01], [-4.3, 6.22, 51.0], [-2.72, 1.37, 49.38], [-5.92, 4.66, 49.38], [-7.44, 6.27, 47.72], [-4.32, 3.02, 47.78], [-5.86, 1.38, 46.12], [-2.77, 4.66, 46.12], [-4.32, 6.26, 44.48], [-7.45, 3.02, 44.5], [-5.85, 4.62, 42.86], [-2.79, 1.41, 42.86], [-4.31, 3.02, 41.2], [-7.45, 6.27, 41.26], [-2.73, 4.63, 39.6], [-5.9, 1.41, 39.6], [-7.34, 3.1, 37.93], [-4.36, 6.25, 37.99], [-2.66, 1.34, 36.41], [-5.95, 4.76, 36.22], [-8.25, 5.89, 34.66], [-3.87, 3.42, 34.94], [-2.53, 4.07, 32.75], [-14.7, 1.61, 56.22], [-16.48, 2.16, 54.31], [-1.58, 0.26, 54.01], [-15.41, 4.61, 52.82], [-18.37, 1.52, 52.5], [-13.87, 3.2, 51.01], [-16.82, 6.22, 51.0], [-15.23, 1.37, 49.38], [-18.44, 4.66, 49.38], [-1.18, 6.27, 47.72], [-16.84, 3.02, 47.78], [-18.38, 1.38, 46.12], [-15.29, 4.66, 46.12], [-16.84, 6.26, 44.48], [-1.19, 3.02, 44.5], [-18.36, 4.62, 42.86], [-15.31, 1.41, 42.86], [-16.83, 3.02, 41.2], [-1.19, 6.27, 41.26], [-15.25, 4.63, 39.6], [-18.42, 1.41, 39.6], [-1.07, 3.11, 37.93], [-16.88, 6.25, 37.98], [-15.19, 1.36, 36.41], [-18.46, 4.77, 36.19], [-2.02, 5.89, 34.63], [-16.35, 3.46, 34.93], [-14.92, 4.06, 32.79], [-8.45, 1.61, 56.22], [-10.22, 2.16, 54.31], [-14.1, 0.26, 54.01], [-9.15, 4.61, 52.82], [-12.11, 1.52, 52.5], [-7.61, 3.2, 51.01], [-10.56, 6.22, 51.0], [-8.98, 1.37, 49.38], [-12.18, 4.66, 49.38], [-13.7, 6.27, 47.72], [-10.58, 3.02, 47.78], [-12.12, 1.38, 46.12], [-9.03, 4.66, 46.12], [-10.58, 6.26, 44.48], [-13.71, 3.02, 44.5], [-12.1, 4.62, 42.86], [-9.05, 1.41, 42.86], [-10.57, 3.02, 41.2], [-13.71, 6.27, 41.26], [-8.99, 4.63, 39.6], [-12.16, 1.41, 39.6], [-13.59, 3.11, 37.93], [-10.62, 6.24, 37.99], [-8.92, 1.33, 36.42], [-12.2, 4.77, 36.21], [-14.51, 5.92, 34.65], [-10.11, 3.43, 34.97], [-8.69, 4.01, 32.81]], "largest_force_eV_per_A": 0.025}, "notes_on_the_results": {"warnings": ["AgInTe₂'s bare levels, and so the dipole, are those of its partly filled plane, and may be far from a real surface's. So may the line-up, where the crystals hardly bond."]}, "run_times": ["structure search with the learned potential PET-MAD and D3 (204 atoms): 229 s on 16 vCPUs (Intel Xeon).", "r²SCAN+rVV10 potentials and edges of a bulk crystal in our DFT code, 2 runs (3 to 8 atoms): 3 to 6 s each on 16 vCPUs (AMD EPYC).", "HSE06 band edges of a bulk crystal in our DFT code, 2 runs (3 to 8 atoms): 6 to 16 s each on 16 vCPUs (AMD EPYC).", "r²SCAN+rVV10 relaxation of a slab in our DFT code (204 atoms): 818 s on 60 vCPUs (Intel Xeon).", "r²SCAN+rVV10 single point of a slab in our DFT code (204 atoms): 541 s on 60 vCPUs (Intel Xeon).", "r²SCAN+rVV10 relaxation of a slab in our DFT code, 2 runs (84 to 120 atoms): 297 to 787 s each on 16 vCPUs (Intel Xeon).", "r²SCAN+rVV10 single point of a slab in our DFT code, 2 runs (84 to 120 atoms): 136 to 213 s each on 16 vCPUs (Intel Xeon)."]}